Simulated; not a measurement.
{"material": "Fm-3m HfB₁₂(100) on P2₁/c La₂SiO₅(100)", "family": "metals on semiconductors and insulators", "design": {"substrate": "La2SiO5", "film": "HfB12", "fit": 1}, "method": "One abrupt interface between two stoichiometric slabs in vacuum, at 0 K, with the film strained to the substrate. Indices are on the axes of each space group's standard setting. Each crystal was relaxed beforehand in r²SCAN+rVV10 in VASP. The learned potential PET-MAD ranked its faces and endings, and with D3 chose the arrangement, and but for magnetic metals and some other magnets set the film's thinning and inner displacements and each slab's far face, which DFT holds as they are. r²SCAN+rVV10 in our DFT code (PAW, 480 eV, dipole correction) relaxed up to 6 Å on each side of the interface, and the same atoms of each slab alone, for up to three pairs of endings. The values are those of the pair with the highest work of separation less the cost of its two cuts, which is the potential's less what the bare slabs gain in DFT. Band edges are those of the unstrained bulk crystals in HSE06, plus any spin–orbit shift from r²SCAN in VASP, lined up by the atoms' potentials in each slab's middle, and followed to the interface along any field there.", "check_against_measurements": {"summary": "The barriers were compared with published measurements on 249 pairs, whatever face was measured and with a pair's two barriers related by its measured gap, and were 0.45 eV off for electrons and 0.53 for holes (root mean square), with the largest misses on wide gaps. Their differences between two substrates under one metal beat predicting none, though for electrons only narrowly without the gaps of over 5 eV, but those between two metals on one substrate didn't: they were 0.44 eV off against 0.38, though 70% of those measured at 0.2 eV or more had the right sign. The works were compared with those of 62 pairs, mostly from liquid drops on ceramics or glass and then raised by 28% (the median by which the solid metals' calculated surface energies exceed their liquids' measured surface tensions), and were 0.76 J/m² too high on average, most of all on nitrides, SiC and diamond, and their differences were worse than predicting none (1.04 against 0.54 J/m²). The dipole is unchecked. Where two metals' barriers were calculated to differ by 0.65 eV or more, the measured difference was typically a third of that, so a ranking of metals is the calculation's, and may not hold in real contacts. The 25 electron barriers that were calculated at 0.6 eV or less, with 1.5 eV or more for holes, were 0.5 eV too low on average. About a fifth of the library was added after this comparison: most of its magnets, ordered alloys and semimetals, every crystal of over 24 atoms, and those with Pr, Nd or a noble gas. Eleven electron barriers with those metals, seven of them Cr's, were then 0.77 eV off, or 0.43 without Cr on BN, which was 2.2 eV too low. Three more were stopped unfinished.", "properties": {"electron barrier": {"bar": "missed, with an error in a change of substrate of 0.63 eV, against a bar of 0.40 and 1.31 for predicting no change", "least_change_taken_as_resolved": "0.65 eV"}, "hole barrier": {"bar": "missed, with an error in a change of substrate of 0.80 eV, against a bar of 0.40 and 1.71 for predicting no change", "least_change_taken_as_resolved": "0.8 eV"}}, "failed": {"a barrier's change between two metals on one substrate": "an error of 0.44 eV, against a bar of 0.40 and 0.38 for predicting no change", "work of separation": "an error in a change of 1.04 J/m², against a bar of 0.45 and 0.54 for predicting no change"}}, "known_limit": "Against measurements of liquid metals on crystals with a gap, this method's works of separation did worse than predicting no change. They are those of ideal, clean faces, and can be many times the measured ones, above all on diamond, SiC and nitrides.", "warnings": ["Only those faces of La₂SiO₅ that have small cells were tried, so it may have one of lower energy.", "Nothing tests how far the two crystals would react in time, or whether this interface could be grown. Other faces, endings or oxygen contents can give very different values."], "substrate": {"formula": "La2SiO5", "space_group": "P2_1/c", "lattice_lengths_A": [9.279, 7.502, 7.012], "face": "(100)", "cells_in_the_ending": 1, "outer_planes_before_relaxing": "La₂O₂, O₂ at 0.4 Å, Si₂O₂ at 1.0 Å, O₄ at 2.6 Å", "on_the_relaxed_bare_face": "each element's outermost atom lies at a depth of 0.0 Å for O, 0.1 Å for La and 0.6 Å for Si", "hse06_gap_eV": 6.24, "r2scan_rvv10_gap_without_spin_orbit_coupling_eV": 5.07, "spin_orbit_coupling_included": true, "bare_ionisation_energy_eV": 6.05, "bare_electron_affinity_eV": -0.2}, "film": {"formula": "HfB12", "space_group": "Fm-3m", "lattice_lengths_A": [7.364, 7.364, 7.364], "face": "(100)", "cells_in_the_ending": 1, "outer_planes_before_relaxing": "B₄, B₄ at 1.2 Å, HfB₄ at 2.4 Å", "on_the_relaxed_bare_face": "each element's outermost atom lies at a depth of 0.0 Å for B and 2.6 Å for Hf", "note": "The lattice lengths are the unstrained crystal's, and the bare levels the strained film's.", "bare_work_function_eV": 4.69}, "fit": "2 cells of HfB₁₂(100) on 1 of La₂SiO₅(100), with [010] along [001], in 52.6 Å² and 174 atoms; the film is strained by +1.9% and −4.8% in the plane and +1.0% along its normal", "values": {"electron_barrier_eV": 2.44, "hole_barrier_eV": 3.8, "work_of_separation_J_per_m2": 1.73, "shortest_distance_across_A": 1.44, "interface_dipole_eV": 2.44}, "standard_errors": {}, "definitions": {"electron_barrier_eV": "The substrate's conduction edge less the Fermi level.", "hole_barrier_eV": "The Fermi level less the substrate's valence edge.", "work_of_separation_J_per_m2": "The energy to part the interface into two relaxed slabs, with the film still strained.", "shortest_distance_across_A": "The shortest distance between an atom of the substrate and one of the film.", "interface_dipole_eV": "How far joining raises the film's levels against the substrate's, from where a common vacuum level puts them."}, "search": ["the learned potential PET-MAD, with D3's dispersion, relaxed 32 placings of 2 pairs of endings, and has a work of separation of 1.86 J/m² for this one", "La₂SiO₅ ends, before relaxing and in one cell of its face, in La₂O₂, O₂ at 0.4 Å, Si₂O₂ at 1.0 Å, O₄ at 2.6 Å", "HfB₁₂ ends, before relaxing and in one cell of its face, in B₄, B₄ at 1.2 Å, HfB₄ at 2.4 Å"], "other_endings": ["in the same DFT with HfB₁₂ ending in HfB₄, B₄ at 1.3 Å, B₄ at 2.4 Å, which ranks 0.08 J/m² behind: electron barrier 1.99 eV, hole barrier 4.25 eV, dipole +2.22 eV and work of separation 1.57 J/m², with a bare work function of 4.01 eV for HfB₁₂ and B–O nearest across (its joined cell's furthest atom, of O, moved 1.18 Å)"], "bonding": "shortest distance across 1.44 Å (B–O, the film's atom first); contacts within 1.17 times their covalent radii and 0.7 Å of both atoms' shortest: B–O 3.8 per nm² at 1.44 Å, B–La 19.0 per nm² at 2.75–3.30 Å", "structure": {"cell_A": [[7.012, 0.0, 0.0], [0.0, 7.502, 0.0], [0.0, 0.0, 50.4]], "symbols": "O O La La O O Si Si O O O O O O La La La La O O O O O O Si Si O O La La O O O O La La O O Si Si O O O O O O La La La La O O O O O O Si Si O O La La O O O O La La O O Si Si O O O O O O La La La La O O O O O O Si Si O O La La O O Hf B B B B B B B B B B B B Hf B B B B B B B B B B B B Hf B B B B B B B B B B B B Hf B B B B B B B B B B B B Hf B B B B B B B B B B B B Hf B B B B B B B B B B B B", "substrate_atoms": 96, "positions_from_the_learned_potential_A": [[3.19, 2.06, 7.14], [6.69, 1.68, 7.15], [3.08, 4.42, 7.12], [6.58, 6.83, 7.12], [5.38, 4.18, 7.1], [1.88, 7.06, 7.1], [3.0, 0.57, 7.73], [6.5, 3.17, 7.74], [0.81, 4.18, 7.77], [4.32, 7.07, 7.77], [2.75, 0.82, 9.38], [6.26, 2.93, 9.38], [3.13, 4.63, 9.37], [6.64, 6.61, 9.37], [0.79, 4.69, 10.26], [4.3, 6.56, 10.26], [4.02, 2.74, 10.5], [0.52, 1.01, 10.5], [1.76, 2.82, 11.39], [5.26, 0.93, 11.38], [2.02, 6.49, 11.45], [5.53, 4.76, 11.45], [4.12, 3.22, 12.97], [0.61, 0.53, 12.97], [1.83, 6.92, 13.02], [5.33, 4.34, 13.02], [6.6, 3.47, 13.6], [3.09, 0.28, 13.6], [1.92, 2.6, 13.81], [5.43, 1.15, 13.81], [1.59, 5.65, 13.97], [5.09, 5.61, 13.97], [0.29, 1.86, 15.6], [3.79, 1.89, 15.6], [6.96, 4.91, 15.76], [3.46, 6.35, 15.76], [2.29, 4.03, 15.98], [5.79, 7.22, 15.98], [0.05, 0.58, 16.56], [3.55, 3.17, 16.56], [4.77, 4.28, 16.61], [1.26, 6.97, 16.61], [6.86, 0.99, 18.14], [3.36, 2.76, 18.14], [0.12, 4.7, 18.19], [3.62, 6.55, 18.19], [4.86, 4.69, 19.08], [1.36, 6.57, 19.08], [1.06, 2.82, 19.29], [4.57, 0.94, 19.29], [5.81, 2.8, 20.18], [2.3, 0.95, 20.18], [6.07, 6.51, 20.23], [2.57, 4.74, 20.23], [1.16, 3.22, 21.76], [4.66, 0.53, 21.76], [5.88, 6.92, 21.81], [2.37, 4.34, 21.81], [3.64, 3.47, 22.39], [0.13, 0.28, 22.39], [5.97, 2.6, 22.61], [2.47, 1.15, 22.61], [5.64, 5.65, 22.77], [2.13, 5.61, 22.77], [4.34, 1.86, 24.4], [0.83, 1.89, 24.4], [4.0, 4.91, 24.56], [0.5, 6.35, 24.56], [6.34, 4.03, 24.77], [2.83, 7.22, 24.77], [4.1, 0.58, 25.35], [0.59, 3.17, 25.35], [1.8, 4.28, 25.4], [5.31, 6.97, 25.4], [3.9, 0.98, 26.93], [0.39, 2.77, 26.93], [4.17, 4.7, 26.98], [0.66, 6.54, 26.97], [1.9, 4.7, 27.87], [5.4, 6.55, 27.87], [5.11, 2.81, 28.07], [1.61, 0.94, 28.07], [2.85, 2.82, 28.95], [6.37, 0.93, 28.95], [3.14, 6.42, 29.12], [6.65, 4.84, 29.13], [5.2, 3.19, 30.49], [1.7, 0.56, 30.49], [2.95, 7.01, 30.63], [6.46, 4.23, 30.63], [0.69, 3.29, 31.05], [4.2, 0.45, 31.05], [2.98, 2.8, 31.35], [6.49, 0.94, 31.35], [2.59, 5.72, 31.62], [6.1, 5.52, 31.63], [5.56, 3.86, 42.74], [3.45, 5.18, 43.05], [4.69, 6.25, 43.3], [4.16, 1.42, 43.05], [6.43, 6.25, 43.3], [5.56, 6.25, 41.8], [5.56, 1.48, 42.11], [0.89, 3.82, 42.0], [3.21, 3.82, 42.0], [5.56, 5.06, 40.62], [5.56, 2.55, 40.76], [6.81, 3.79, 40.68], [4.31, 3.79, 40.68], [5.56, 7.44, 39.32], [6.8, 5.0, 39.4], [4.41, 2.49, 39.44], [4.32, 5.0, 39.4], [6.71, 2.49, 39.44], [5.56, 2.47, 38.14], [5.56, 5.03, 38.14], [4.37, 3.75, 38.16], [6.75, 3.75, 38.16], [5.56, 1.29, 36.95], [5.56, 6.19, 36.95], [3.22, 3.75, 36.93], [0.88, 3.76, 36.92], [5.54, 3.69, 35.96], [3.19, 5.04, 35.64], [4.43, 6.17, 35.65], [0.92, 5.07, 35.65], [6.69, 6.2, 35.64], [5.54, 6.52, 34.15], [5.54, 0.92, 34.24], [0.65, 3.8, 34.51], [3.43, 3.79, 34.45], [5.63, 5.3, 32.96], [5.48, 2.36, 33.51], [6.34, 3.7, 33.58], [4.76, 3.83, 33.44], [2.06, 0.11, 42.74], [6.96, 1.43, 43.05], [1.18, 2.5, 43.3], [0.65, 5.17, 43.05], [2.92, 2.5, 43.3], [2.05, 2.5, 41.8], [2.05, 5.24, 42.11], [4.4, 0.07, 42.0], [6.72, 0.07, 42.0], [2.05, 1.31, 40.62], [2.05, 6.3, 40.76], [3.3, 0.04, 40.68], [0.8, 0.04, 40.68], [2.05, 3.68, 39.32], [3.29, 1.25, 39.4], [0.9, 6.24, 39.44], [0.81, 1.25, 39.4], [3.21, 6.24, 39.44], [2.05, 6.22, 38.14], [2.05, 1.28, 38.14], [0.86, 7.5, 38.16], [3.24, 7.5, 38.16], [2.05, 5.06, 36.94], [2.05, 2.46, 36.96], [6.72, 7.49, 36.93], [4.38, 7.49, 36.92], [2.03, 0.03, 35.97], [6.72, 1.25, 35.65], [0.91, 2.46, 35.66], [4.41, 1.28, 35.66], [3.21, 2.49, 35.65], [2.03, 2.83, 34.24], [2.03, 4.73, 34.15], [4.15, 7.45, 34.51], [6.94, 7.46, 34.44], [1.98, 1.38, 33.54], [2.13, 5.95, 32.96], [2.83, 0.04, 33.58], [1.26, 7.42, 33.44]], "relaxed_positions_A": [[3.19, 2.06, 7.14], [6.69, 1.68, 7.15], [3.08, 4.42, 7.12], [6.58, 6.83, 7.12], [5.38, 4.18, 7.1], [1.88, 7.06, 7.1], [3.0, 0.57, 7.73], [6.5, 3.17, 7.74], [0.81, 4.18, 7.77], [4.32, 7.07, 7.77], [2.75, 0.82, 9.38], [6.26, 2.93, 9.38], [3.13, 4.63, 9.37], [6.64, 6.61, 9.37], [0.79, 4.69, 10.26], [4.3, 6.56, 10.26], [4.02, 2.74, 10.5], [0.52, 1.01, 10.5], [1.76, 2.82, 11.39], [5.26, 0.93, 11.38], [2.02, 6.49, 11.45], [5.53, 4.76, 11.45], [4.12, 3.22, 12.97], [0.61, 0.53, 12.97], [1.83, 6.92, 13.02], [5.33, 4.34, 13.02], [6.6, 3.47, 13.6], [3.09, 0.28, 13.6], [1.92, 2.6, 13.81], [5.43, 1.15, 13.81], [1.59, 5.65, 13.97], [5.09, 5.61, 13.97], [0.29, 1.86, 15.6], [3.79, 1.89, 15.6], [6.96, 4.91, 15.76], [3.46, 6.35, 15.76], [2.29, 4.03, 15.98], [5.79, 7.22, 15.98], [0.05, 0.58, 16.56], [3.55, 3.17, 16.56], [4.77, 4.28, 16.61], [1.26, 6.97, 16.61], [6.86, 0.99, 18.14], [3.36, 2.76, 18.14], [0.12, 4.7, 18.19], [3.62, 6.55, 18.19], [4.86, 4.69, 19.08], [1.36, 6.57, 19.08], [1.06, 2.82, 19.29], [4.57, 0.94, 19.29], [5.81, 2.8, 20.18], [2.3, 0.95, 20.18], [6.07, 6.51, 20.23], [2.57, 4.74, 20.23], [1.16, 3.22, 21.76], [4.66, 0.53, 21.76], [5.88, 6.92, 21.81], [2.37, 4.34, 21.81], [3.64, 3.47, 22.39], [0.13, 0.28, 22.39], [5.97, 2.6, 22.61], [2.47, 1.15, 22.61], [5.64, 5.65, 22.77], [2.13, 5.61, 22.77], [4.34, 1.86, 24.4], [0.83, 1.89, 24.4], [4.0, 4.91, 24.56], [0.5, 6.35, 24.56], [6.34, 4.03, 24.77], [2.83, 7.22, 24.77], [4.1, 0.58, 25.35], [0.59, 3.17, 25.35], [1.8, 4.28, 25.4], [5.31, 6.97, 25.4], [3.9, 0.98, 26.93], [0.39, 2.77, 26.93], [4.17, 4.7, 26.98], [0.66, 6.55, 26.98], [1.89, 4.69, 27.88], [5.39, 6.56, 27.88], [5.11, 2.81, 28.08], [1.6, 0.94, 28.08], [2.86, 2.82, 28.94], [6.36, 0.93, 28.94], [3.14, 6.38, 29.14], [6.64, 4.87, 29.14], [5.2, 3.22, 30.5], [1.69, 0.53, 30.5], [2.96, 7.0, 30.64], [6.46, 4.25, 30.64], [0.69, 3.3, 31.04], [4.2, 0.44, 31.04], [2.99, 2.76, 31.36], [6.49, 0.99, 31.36], [2.62, 5.75, 31.69], [6.12, 5.49, 31.7], [5.61, 3.87, 42.77], [3.5, 5.19, 43.08], [4.74, 6.26, 43.34], [4.21, 1.43, 43.09], [6.48, 6.25, 43.33], [5.61, 6.25, 41.84], [5.61, 1.49, 42.15], [0.94, 3.83, 42.04], [3.26, 3.83, 42.04], [5.61, 5.06, 40.66], [5.61, 2.55, 40.8], [6.86, 3.8, 40.72], [4.36, 3.8, 40.72], [5.61, 7.44, 39.36], [6.85, 5.01, 39.44], [4.46, 2.49, 39.48], [4.37, 5.01, 39.44], [6.76, 2.5, 39.47], [5.61, 2.47, 38.18], [5.61, 5.03, 38.18], [4.42, 3.75, 38.2], [6.8, 3.76, 38.2], [5.6, 1.31, 36.97], [5.6, 6.19, 36.98], [3.24, 3.75, 37.01], [0.93, 3.75, 36.98], [5.59, 3.72, 36.04], [3.25, 5.0, 35.68], [4.45, 6.17, 35.71], [0.94, 5.08, 35.71], [6.75, 6.24, 35.68], [5.56, 6.49, 34.22], [5.55, 0.9, 34.28], [0.67, 3.82, 34.55], [3.44, 3.8, 34.43], [5.67, 5.26, 33.05], [5.44, 2.34, 33.51], [6.37, 3.63, 33.6], [4.78, 3.78, 33.43], [2.1, 0.12, 42.77], [7.01, 1.43, 43.08], [1.23, 2.51, 43.34], [0.7, 5.18, 43.09], [2.97, 2.5, 43.33], [2.1, 2.5, 41.84], [2.1, 5.24, 42.15], [4.45, 0.08, 42.04], [6.77, 0.07, 42.04], [2.1, 1.31, 40.66], [2.1, 6.3, 40.8], [3.35, 0.04, 40.72], [0.85, 0.04, 40.72], [2.1, 3.69, 39.36], [3.34, 1.26, 39.44], [0.95, 6.25, 39.48], [0.86, 1.26, 39.44], [3.26, 6.25, 39.47], [2.1, 6.22, 38.18], [2.1, 1.28, 38.18], [0.91, 7.5, 38.2], [3.29, 7.51, 38.2], [2.1, 5.07, 36.98], [2.1, 2.44, 36.97], [6.74, 7.5, 37.01], [4.43, 7.5, 36.98], [2.08, 0.02, 36.04], [6.78, 1.22, 35.68], [0.93, 2.46, 35.68], [4.43, 1.29, 35.68], [3.27, 2.52, 35.68], [2.05, 2.85, 34.28], [2.05, 4.76, 34.22], [4.17, 7.43, 34.55], [6.95, 7.45, 34.43], [1.94, 1.41, 33.52], [2.17, 5.99, 33.05], [2.86, 0.11, 33.6], [1.27, 7.46, 33.43]], "largest_force_eV_per_A": 0.06}, "run_times": ["structure search with the learned potential PET-MAD and D3 (174 atoms): 372 s on 16 vCPUs (AMD EPYC).", "r²SCAN+rVV10 potentials and edges of a bulk crystal in our DFT code (32 atoms): 19 s on 16 vCPUs (Intel Xeon).", "HSE06 band edges of a bulk crystal in our DFT code (32 atoms): 12 s on 60 vCPUs (AMD EPYC).", "r²SCAN+rVV10 relaxation of a slab in our DFT code, 5 runs (78 to 174 atoms): 62 to 485 s each on 16 vCPUs (AMD EPYC, Intel Xeon).", "r²SCAN+rVV10 single point of a slab in our DFT code, 5 runs (78 to 174 atoms): 62 to 600 s each on 16 vCPUs (Intel Xeon)."]}